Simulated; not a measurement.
{"formula": "SrB2O4", "space_group": "P2_1/c", "property": "infrared spectrum", "method": {"name": "r²SCAN, from the harmonic vibrations at Γ and the Born charges", "program": "dft", "known_error": "In our tests of r²SCAN on 200 measured infrared and Raman lines of 41 crystals, half of the frequencies were within 1.6% and nine in ten within 7%, soft ones worst, but no intensity was compared with a measurement."}, "notes": ["By symmetry, the optical modes are 21Ag + 21Bg, seen in Raman spectra alone; and 20Au + 19Bu, seen in infrared spectra alone.", "Only a few kinds of bond are examined in naming a mode's motion, so it may also stretch others.", "The lines are at their harmonic, transverse frequencies. Stability away from Γ wasn't calculated. Intensities are areas, averaged over directions and for a mole of the formula as it's written. A relative one has the largest as 100, and is null where symmetry forbids the line. Brackets give the direction of the field that is absorbed. Only the main shares of the kinetic energy are given.", "The remaining notes are on the crystal's structure and ground state.", "The gap in r²SCAN is typically 20 to 30% too narrow, by our tests."], "caution": "Some of these results are doubtful; see the notes after them.", "structure": {"cell": {"a": 5.369, "b": 11.353, "c": 4.893, "beta": 108.97}, "sites": [["Sr", "4e", 0.1872, 0.1037, 0.3277], ["B", "4e", 0.2711, 0.7289, 0.8001], ["B", "4e", 0.4623, 0.5846, 0.5508], ["O", "4e", 0.1106, 0.7377, 0.9951], ["O", "4e", 0.2908, 0.0108, 0.8607], ["O", "4e", 0.3668, 0.6084, 0.7917], ["O", "4e", 0.4983, 0.69, 0.4071]], "relaxed_in": "r²SCAN", "starting_structure": "a guess, made by putting other elements into another crystal's structure, and relaxing or resizing it with learned potentials"}, "values": {"infrared_active_lines": 39, "strongest_line_cm-1": 779, "its_intensity_km_per_mol": 1026, "total_intensity_km_per_mol": 5736, "highest_polar_longitudinal_frequency_cm-1": 1221, "lines": [{"frequency_cm-1": 88, "symmetry": "Ag", "relative_intensity": null, "raman_active": true, "kinetic_energy": "Sr 54%, O 36%"}, {"frequency_cm-1": 92, "symmetry": "Au (∥ b)", "relative_intensity": 2, "raman_active": false, "kinetic_energy": "Sr 65%, O 28%"}, {"frequency_cm-1": 108, "symmetry": "Bg", "relative_intensity": null, "raman_active": true, "kinetic_energy": "Sr 86%"}, {"frequency_cm-1": 116, "symmetry": "Ag", "relative_intensity": null, "raman_active": true, "kinetic_energy": "Sr 78%, O 17%"}, {"frequency_cm-1": 121, "symmetry": "Au (∥ b)", "relative_intensity": 0, "raman_active": false, "kinetic_energy": "Sr 93%"}, {"frequency_cm-1": 131, "symmetry": "Bu (⊥ b)", "relative_intensity": 2, "raman_active": false, "kinetic_energy": "Sr 85%"}, {"frequency_cm-1": 141, "symmetry": "Ag", "relative_intensity": null, "raman_active": true, "kinetic_energy": "Sr 90%"}, {"frequency_cm-1": 144, "symmetry": "Bg", "relative_intensity": null, "raman_active": true, "kinetic_energy": "Sr 99%"}, {"frequency_cm-1": 164, "symmetry": "Bg", "relative_intensity": null, "raman_active": true, "kinetic_energy": "Sr 98%"}, {"frequency_cm-1": 174, "symmetry": "Au (∥ b)", "relative_intensity": 10, "raman_active": false, "kinetic_energy": "Sr 53%, O 35%"}, {"frequency_cm-1": 175, "symmetry": "Bu (⊥ b)", "relative_intensity": 13, "raman_active": false, "kinetic_energy": "Sr 49%, O 39%"}, {"frequency_cm-1": 183, "symmetry": "Au (∥ b)", "relative_intensity": 0, "raman_active": false, "kinetic_energy": "O 59%, Sr 32%"}, {"frequency_cm-1": 197, "symmetry": "Ag", "relative_intensity": null, "raman_active": true, "kinetic_energy": "O 45%, Sr 44%"}, {"frequency_cm-1": 211, "symmetry": "Bu (⊥ b)", "relative_intensity": 12, "raman_active": false, "kinetic_energy": "O 47%, Sr 46%"}, {"frequency_cm-1": 232, "symmetry": "Ag", "relative_intensity": null, "raman_active": true, "kinetic_energy": "O 55%, Sr 31%"}, {"frequency_cm-1": 233, "symmetry": "Bu (⊥ b)", "relative_intensity": 9, "raman_active": false, "kinetic_energy": "O 70%, Sr 16%"}, {"frequency_cm-1": 233, "symmetry": "Bg", "relative_intensity": null, "raman_active": true, "kinetic_energy": "O 76%"}, {"frequency_cm-1": 272, "symmetry": "Au (∥ b)", "relative_intensity": 0, "raman_active": false, "kinetic_energy": "O 78%, B 17%"}, {"frequency_cm-1": 278, "symmetry": "Bg", "relative_intensity": null, "raman_active": true, "kinetic_energy": "O 92%"}, {"frequency_cm-1": 284, "symmetry": "Ag", "relative_intensity": null, "raman_active": true, "kinetic_energy": "O 95%"}, {"frequency_cm-1": 310, "symmetry": "Bg", "relative_intensity": null, "raman_active": true, "kinetic_energy": "O 78%, B 22%"}, {"frequency_cm-1": 342, "symmetry": "Bu (⊥ b)", "relative_intensity": 0, "raman_active": false, "kinetic_energy": "O 81%, B 19%"}, {"frequency_cm-1": 368, "symmetry": "Au (∥ b)", "relative_intensity": 0, "raman_active": false, "kinetic_energy": "O 93%"}, {"frequency_cm-1": 388, "symmetry": "Au (∥ b)", "relative_intensity": 0, "raman_active": false, "kinetic_energy": "O 91%"}, {"frequency_cm-1": 394, "symmetry": "Bg", "relative_intensity": null, "raman_active": true, "kinetic_energy": "O 90%"}, {"frequency_cm-1": 396, "symmetry": "Ag", "relative_intensity": null, "raman_active": true, "kinetic_energy": "O 97%"}, {"frequency_cm-1": 399, "symmetry": "Bu (⊥ b)", "relative_intensity": 0, "raman_active": false, "kinetic_energy": "O 95%"}, {"frequency_cm-1": 423, "symmetry": "Bu (⊥ b)", "relative_intensity": 0, "raman_active": false, "kinetic_energy": "O 84%, B 16%"}, {"frequency_cm-1": 449, "symmetry": "Ag", "relative_intensity": null, "raman_active": true, "kinetic_energy": "O 94%"}, {"frequency_cm-1": 451, "symmetry": "Bu (⊥ b)", "relative_intensity": 0, "raman_active": false, "kinetic_energy": "O 87%"}, {"frequency_cm-1": 466, "symmetry": "Bg", "relative_intensity": null, "raman_active": true, "kinetic_energy": "O 92%"}, {"frequency_cm-1": 473, "symmetry": "Au (∥ b)", "relative_intensity": 0, "raman_active": false, "kinetic_energy": "O 91%"}, {"frequency_cm-1": 486, "symmetry": "Ag", "relative_intensity": null, "raman_active": true, "kinetic_energy": "O 87%"}, {"frequency_cm-1": 496, "symmetry": "Au (∥ b)", "relative_intensity": 0, "raman_active": false, "kinetic_energy": "O 90%"}, {"frequency_cm-1": 506, "symmetry": "Bg", "relative_intensity": null, "raman_active": true, "kinetic_energy": "O 86%"}, {"frequency_cm-1": 520, "symmetry": "Ag", "relative_intensity": null, "raman_active": true, "kinetic_energy": "O 62%, B 38%"}, {"frequency_cm-1": 525, "symmetry": "Bu (⊥ b)", "relative_intensity": 0, "raman_active": false, "kinetic_energy": "O 94%"}, {"frequency_cm-1": 556, "symmetry": "Au (∥ b)", "relative_intensity": 0, "raman_active": false, "kinetic_energy": "O 93%"}, {"frequency_cm-1": 580, "symmetry": "Ag", "relative_intensity": null, "raman_active": true, "kinetic_energy": "O 92%"}, {"frequency_cm-1": 583, "symmetry": "Bg", "relative_intensity": null, "raman_active": true, "kinetic_energy": "O 90%"}, {"frequency_cm-1": 590, "symmetry": "Ag", "relative_intensity": null, "raman_active": true, "kinetic_energy": "O 70%, B 30%", "motion": "stretches B–O"}, {"frequency_cm-1": 591, "symmetry": "Bu (⊥ b)", "relative_intensity": 0, "raman_active": false, "kinetic_energy": "O 92%"}, {"frequency_cm-1": 614, "symmetry": "Bg", "relative_intensity": null, "raman_active": true, "kinetic_energy": "B 51%, O 49%"}, {"frequency_cm-1": 626, "symmetry": "Bu (⊥ b)", "relative_intensity": 1, "raman_active": false, "kinetic_energy": "O 69%, B 31%"}, {"frequency_cm-1": 644, "symmetry": "Bg", "relative_intensity": null, "raman_active": true, "kinetic_energy": "O 77%, B 23%"}, {"frequency_cm-1": 651, "symmetry": "Ag", "relative_intensity": null, "raman_active": true, "kinetic_energy": "B 58%, O 42%"}, {"frequency_cm-1": 673, "symmetry": "Au (∥ b)", "relative_intensity": 1, "raman_active": false, "kinetic_energy": "O 81%, B 19%"}, {"frequency_cm-1": 704, "symmetry": "Bg", "relative_intensity": null, "raman_active": true, "kinetic_energy": "O 55%, B 45%"}, {"frequency_cm-1": 711, "symmetry": "Au (∥ b)", "relative_intensity": 40, "raman_active": false, "kinetic_energy": "O 72%, B 28%"}, {"frequency_cm-1": 725, "symmetry": "Ag", "relative_intensity": null, "raman_active": true, "kinetic_energy": "O 91%"}, {"frequency_cm-1": 742, "symmetry": "Bu (⊥ b)", "relative_intensity": 3, "raman_active": false, "kinetic_energy": "O 95%"}, {"frequency_cm-1": 750, "symmetry": "Au (∥ b)", "relative_intensity": 35, "raman_active": false, "kinetic_energy": "O 60%, B 40%", "motion": "stretches B–O"}, {"frequency_cm-1": 754, "symmetry": "Bg", "relative_intensity": null, "raman_active": true, "kinetic_energy": "O 80%, B 20%"}, {"frequency_cm-1": 777, "symmetry": "Ag", "relative_intensity": null, "raman_active": true, "kinetic_energy": "O 51%, B 49%", "motion": "stretches B–O"}, {"frequency_cm-1": 779, "symmetry": "Bu (⊥ b)", "relative_intensity": 100, "raman_active": false, "kinetic_energy": "B 67%, O 33%", "motion": "stretches B–O"}, {"frequency_cm-1": 782, "symmetry": "Ag", "relative_intensity": null, "raman_active": true, "kinetic_energy": "O 71%, B 29%", "motion": "stretches B–O"}, {"frequency_cm-1": 795, "symmetry": "Bg", "relative_intensity": null, "raman_active": true, "kinetic_energy": "O 85%, B 15%", "motion": "stretches B–O"}, {"frequency_cm-1": 820, "symmetry": "Au (∥ b)", "relative_intensity": 32, "raman_active": false, "kinetic_energy": "O 61%, B 39%", "motion": "stretches B–O"}, {"frequency_cm-1": 836, "symmetry": "Bg", "relative_intensity": null, "raman_active": true, "kinetic_energy": "O 80%, B 20%", "motion": "stretches B–O"}, {"frequency_cm-1": 837, "symmetry": "Ag", "relative_intensity": null, "raman_active": true, "kinetic_energy": "O 83%, B 17%", "motion": "stretches B–O"}, {"frequency_cm-1": 851, "symmetry": "Bu (⊥ b)", "relative_intensity": 6, "raman_active": false, "kinetic_energy": "O 82%, B 18%", "motion": "stretches B–O"}, {"frequency_cm-1": 870, "symmetry": "Au (∥ b)", "relative_intensity": 9, "raman_active": false, "kinetic_energy": "O 63%, B 37%", "motion": "stretches B–O"}, {"frequency_cm-1": 873, "symmetry": "Bg", "relative_intensity": null, "raman_active": true, "kinetic_energy": "O 68%, B 32%", "motion": "stretches B–O"}, {"frequency_cm-1": 891, "symmetry": "Au (∥ b)", "relative_intensity": 51, "raman_active": false, "kinetic_energy": "O 76%, B 24%", "motion": "stretches B–O"}, {"frequency_cm-1": 917, "symmetry": "Ag", "relative_intensity": null, "raman_active": true, "kinetic_energy": "B 57%, O 43%", "motion": "stretches B–O"}, {"frequency_cm-1": 923, "symmetry": "Bu (⊥ b)", "relative_intensity": 37, "raman_active": false, "kinetic_energy": "B 57%, O 43%", "motion": "stretches B–O"}, {"frequency_cm-1": 964, "symmetry": "Bu (⊥ b)", "relative_intensity": 27, "raman_active": false, "kinetic_energy": "B 74%, O 26%", "motion": "stretches B–O"}, {"frequency_cm-1": 978, "symmetry": "Au (∥ b)", "relative_intensity": 7, "raman_active": false, "kinetic_energy": "B 71%, O 29%", "motion": "stretches B–O"}, {"frequency_cm-1": 1002, "symmetry": "Au (∥ b)", "relative_intensity": 5, "raman_active": false, "kinetic_energy": "B 83%, O 17%", "motion": "stretches B–O"}, {"frequency_cm-1": 1009, "symmetry": "Bg", "relative_intensity": null, "raman_active": true, "kinetic_energy": "B 85%", "motion": "stretches B–O"}, {"frequency_cm-1": 1023, "symmetry": "Bu (⊥ b)", "relative_intensity": 33, "raman_active": false, "kinetic_energy": "B 72%, O 28%", "motion": "stretches B–O"}, {"frequency_cm-1": 1046, "symmetry": "Bg", "relative_intensity": null, "raman_active": true, "kinetic_energy": "B 65%, O 35%", "motion": "stretches B–O"}, {"frequency_cm-1": 1047, "symmetry": "Ag", "relative_intensity": null, "raman_active": true, "kinetic_energy": "B 85%", "motion": "stretches B–O"}, {"frequency_cm-1": 1077, "symmetry": "Ag", "relative_intensity": null, "raman_active": true, "kinetic_energy": "B 76%, O 24%", "motion": "stretches B–O"}, {"frequency_cm-1": 1082, "symmetry": "Bu (⊥ b)", "relative_intensity": 81, "raman_active": false, "kinetic_energy": "B 76%, O 24%", "motion": "stretches B–O"}, {"frequency_cm-1": 1084, "symmetry": "Au (∥ b)", "relative_intensity": 0, "raman_active": false, "kinetic_energy": "B 86%", "motion": "stretches B–O"}, {"frequency_cm-1": 1112, "symmetry": "Bg", "relative_intensity": null, "raman_active": true, "kinetic_energy": "B 96%", "motion": "stretches B–O"}, {"frequency_cm-1": 1125, "symmetry": "Au (∥ b)", "relative_intensity": 28, "raman_active": false, "kinetic_energy": "B 74%, O 26%", "motion": "stretches B–O"}, {"frequency_cm-1": 1158, "symmetry": "Bu (⊥ b)", "relative_intensity": 11, "raman_active": false, "kinetic_energy": "B 74%, O 25%", "motion": "stretches B–O"}, {"frequency_cm-1": 1178, "symmetry": "Ag", "relative_intensity": null, "raman_active": true, "kinetic_energy": "B 76%, O 24%", "motion": "stretches B–O"}, {"frequency_cm-1": 1199, "symmetry": "Bg", "relative_intensity": null, "raman_active": true, "kinetic_energy": "B 66%, O 33%", "motion": "stretches B–O"}]}, "ground_state": {"method": "r²SCAN", "program": "dft", "energy_above_hull_meV_per_atom": 0, "magnetic_order": "none"}, "notes_on_the_results": {"notes": ["The second strongest line, at 1082 cm⁻¹, is 81% as strong as the strongest, so a small error could make them change places.", "The Born charges, as means over directions and each element's atoms, are 2.52 for Sr, 2.32 for B and −1.79 for O. A line's dipole needn't follow from the mean Born charges, since their principal values run from 1.68 to 2.86 for B and from −2.53 to −1.16 for O."]}, "run_times": {"this_property": ["r²SCAN DFPT Γ-point phonons, permittivity and Born charges with their ground state (28 atoms, 40 k-points, further k-points of its own for the field's response): 69 s on 16 vCPUs (Intel Xeon)."]}}